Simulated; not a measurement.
{"series": "The size of Ga on a site of Si in crystals with a gap, at the charge -1", "what_changes": "the host", "about": "These values are gathered from the members' own records, and the series may have further members that aren't given here. A pair of members is compared in the methods that have both. The methods disagree on it if two put it in opposite orders, each by more than any stated margin, and it's otherwise too close to tell if one is within that margin. Signs are counted likewise. A percentage is null where the mean size is within the margin. Agreement between methods doesn't show that they're right.", "quantities": [{"quantity": "the relaxation volume with the Fermi level tied to the valence band's edge, in Å³", "methods_and_checks": ["Plane-wave PAW DFT, from supercells' stresses, with each method on its own lattice. Against measurements, and as a share of their mean size, HSE06 missed the volumes of 12 dopants in Si, Ge, GaAs and diamond by 20% on average, the pressure shifts of 16 levels in Si, Ge, GaAs and InP by 19%, and the traceless dipoles of 6 defects in Si and diamond by 26%, with every clear sign right. Most of those levels' shifts are largely the band's own. No other host was checked, and so no oxide or nitride."], "members": [{"member": "3C-SiC", "HSE06": 4.6, "DD-r²SCAN": 4.5, "r²SCAN": 4.4}, {"member": "4H-SiC", "HSE06": 4.6, "DD-r²SCAN": 4.5, "r²SCAN": 4.4}, {"member": "SiGe ordered as zinc blende", "HSE06": 3.6, "DD-r²SCAN": 3.1, "r²SCAN": 3.0}, {"member": "silicon", "HSE06": 3.3, "DD-r²SCAN": 2.8, "r²SCAN": 2.6}, {"member": "α-quartz", "note": "This volume may depend on the supercell."}, {"member": "β-Si3N4", "HSE06": 6.7, "DD-r²SCAN": 6.5, "r²SCAN": 6.6}]}]}